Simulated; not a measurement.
{"formula": "La6Mg23Se", "space_group": "Fm-3m", "property": "orbital make-up of the electronic states", "method": {"name": "r²SCAN, with Löwdin's projections of the states", "program": "our DFT code", "known_error": "In our tests on 61 crystals, our DFT code and VASP agreed within 0.05 eV on a centre and 1 point on a share nine times in ten, but another choice of orbitals often changes a share by 10 to 60% of itself, and typically moves a centre by 0.1 eV, or by 0.3 for an early metal's d and 0.7 for a metal's p."}, "notes": ["Our DFT code projects the states on free atoms' orbitals, made orthogonal by Löwdin's method, and our own script averages over energy, so counts and shares are approximate.", "A shell's centre is the mean energy of the middle 80% of its filled states, over all its element's atoms, and its marks are the means around their 10% and 90% points. Its count includes its share of the bonds, so a formally empty shell has one too.", "Energies are from the Fermi level, and states are counted down to −12 eV, or −17 for La 5d and Se 4p. A shell may have gaps between its marks, so its centre is a mean and needn't be a level. Weight in a distant band can pull a mark far out, and the centre too.", "Densities of states are of both spins, and are converged to about 5%, except beside narrow peaks and in dips. Those at the Fermi level are averaged over about 0.1 eV, so beside a steep edge they take in its tail.", "The d shell of La is wide enough to take in part of the neighbours' states, so its weight in the filled states and at the Fermi level can be too high.", "The f shell of La is empty in the free atom, so its count is mixed in from other states, and its weight in the filled states and at the Fermi level depends much on the projection.", "These states are calculated without spin–orbit coupling, which would split Se 4p."], "caution": "Some of these results are doubtful; see the notes after them.", "structure": {"cell": {"a": 14.634}, "sites": [["La", "24e", 0.2919, 0, 0], ["Mg", "4a", 0, 0, 0], ["Mg", "24d", 0, 0.25, 0.25], ["Mg", "32f", 0.1227, 0.1227, 0.1227], ["Mg", "32f", 0.3274, 0.3274, 0.3274], ["Se", "4b", 0.5, 0.5, 0.5]], "relaxed_in": "r²SCAN", "starting_structure": "a guess, made by putting other elements into another crystal's structure, and relaxing or resizing it with learned potentials"}, "values": {"filled_shells": {"La 5d": {"electrons_per_atom": 2.8, "centre_eV": -1.35, "lower_mark_eV": -3.9, "upper_mark_eV": -0.2}, "La 4f": {"electrons_per_atom": 0.1, "centre_eV": -1.05, "lower_mark_eV": -3.6, "upper_mark_eV": -0.1}, "Se 4p": {"electrons_per_atom": 4.4, "centre_eV": -4.1, "lower_mark_eV": -4.4, "upper_mark_eV": -3.2}}, "states_at_the_fermi_level_per_eV_per_atom": 0.67, "mean_states_per_eV_per_atom_in_ranges_from_the_fermi_level": {"−1.5 to 0 eV": 0.58, "−0.3 to 0 eV": 0.55, "0 to 0.3 eV": 0.52, "0 to 1.5 eV": 0.68}, "shares_at_the_fermi_level_percent": {"La 5d": 50, "La 4f": 3, "the rest": 47}, "states_at_the_fermi_level_per_eV_per_atom_of_its_element": {"La 5d": 1.68, "La 4f": 0.11, "Se 4p": 0.037}}, "ground_state": {"method": "r²SCAN", "program": "our DFT code", "energy_above_hull_meV_per_atom": 0, "magnetic_order": "none"}, "notes_on_the_results": {"notes": ["Within 1.5 eV of the Fermi level the density of states, per eV and atom and averaged over about 0.1 eV, is highest (1.37) at the upper end of that range. Within 1.5 eV of the Fermi level it is lowest (0.31) at −1.25 eV.", "The rest of the states lies in shells that aren't named, such as most elements' outer s, or in no orbital, as between the atoms. At the Fermi level it is so large that the named shells are a poor description. Most metals' empty p shells aren't projected on, so their neighbours' counts and shares take in part of that weight."]}, "run_times": {"this_property": ["Our DFT code, r²SCAN single point with density of states (30 atoms, 5×5×5 k-mesh, 8×8×8 k-mesh for the density of states): 45 s on 16 vCPUs (AMD EPYC)."]}}